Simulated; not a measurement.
{"material": "C2/m Ni₃Sn₄(20-1) on R-3m NiCl₂(0001)", "family": "metals on semiconductors and insulators", "design": {"substrate": "NiCl2", "film": "Ni3Sn4", "fit": 1}, "method": "One abrupt interface between two stoichiometric slabs in vacuum, at 0 K, with the film strained to the substrate. Indices are on the axes of each space group's standard setting. Each crystal was relaxed beforehand in r²SCAN+rVV10 in VASP. The learned potential PET-MAD ranked its faces and endings, and with D3 chose the arrangement, and but for magnetic metals and some other magnets set the film's thinning and inner displacements and each slab's far face, which DFT holds as they are. r²SCAN+rVV10 in our DFT code (PAW, 480 eV, dipole correction) relaxed up to 6 Å on each side of the interface, and the same atoms of each slab alone, for up to three pairs of endings. The values are those of the pair with the highest work of separation less the cost of its two cuts, which is the potential's less what the bare slabs gain in DFT. Band edges are those of the unstrained bulk crystals in HSE06, plus any spin–orbit shift from r²SCAN in VASP, lined up by the atoms' potentials in each slab's middle, and followed to the interface along any field there.", "check_against_measurements": {"summary": "The barriers were compared with published measurements on 249 pairs, whatever face was measured and with a pair's two barriers related by its measured gap, and were 0.45 eV off for electrons and 0.53 for holes (root mean square), with the largest misses on wide gaps. Their differences between two substrates under one metal beat predicting none, though for electrons only narrowly without the gaps of over 5 eV, but those between two metals on one substrate didn't: they were 0.44 eV off against 0.38, though 70% of those measured at 0.2 eV or more had the right sign. The works were compared with those of 62 pairs, mostly from liquid drops on ceramics or glass and then raised by 28% (the median by which the solid metals' calculated surface energies exceed their liquids' measured surface tensions), and were 0.76 J/m² too high on average, most of all on nitrides, SiC and diamond, and their differences were worse than predicting none (1.04 against 0.54 J/m²). The dipole is unchecked. Where two metals' barriers were calculated to differ by 0.65 eV or more, the measured difference was typically a third of that, so a ranking of metals is the calculation's, and may not hold in real contacts. The 25 electron barriers that were calculated at 0.6 eV or less, with 1.5 eV or more for holes, were 0.5 eV too low on average. About a fifth of the library was added after this comparison: most of its magnets, ordered alloys and semimetals, every crystal of over 24 atoms, and those with Pr, Nd or a noble gas. Eleven electron barriers with those metals, seven of them Cr's, were then 0.77 eV off, or 0.43 without Cr on BN, which was 2.2 eV too low. Three more were stopped unfinished.", "properties": {"electron barrier": {"bar": "missed, with an error in a change of substrate of 0.63 eV, against a bar of 0.40 and 1.31 for predicting no change", "least_change_taken_as_resolved": "0.65 eV"}, "hole barrier": {"bar": "missed, with an error in a change of substrate of 0.80 eV, against a bar of 0.40 and 1.71 for predicting no change", "least_change_taken_as_resolved": "0.8 eV"}}, "failed": {"a barrier's change between two metals on one substrate": "an error of 0.44 eV, against a bar of 0.40 and 0.38 for predicting no change", "work of separation": "an error in a change of 1.04 J/m², against a bar of 0.45 and 0.54 for predicting no change"}}, "known_limit": "Against measurements of liquid metals on crystals with a gap, this method's works of separation did worse than predicting no change. They are those of ideal, clean faces, and can be many times the measured ones, above all on diamond, SiC and nitrides. Our DFT code often warns that a k-mesh, which is shifted off Γ, lacks the crystal's symmetry. For 107 bulk crystals with that warning, the HSE06 gaps were within 0.1 eV of VASP's. Its effect on the slabs is untested.", "warnings": ["HSE06 can miss a magnet's gap by over 1 eV. It makes those of iron(III)'s and chromium(III)'s oxides too wide, and those of manganese(II)'s compounds too narrow.", "Nothing tests how far the two crystals would react in time, or whether this interface could be grown. Other faces, endings or oxygen contents can give very different values."], "substrate": {"formula": "NiCl2", "space_group": "R-3m", "lattice_lengths_A": [3.446, 3.446, 17.095], "face": "(0001)", "cells_in_the_ending": 1, "outer_planes_before_relaxing": "Cl, Ni at 1.3 Å, Cl at 2.6 Å", "on_the_relaxed_bare_face": "each element's outermost atom lies at a depth of 0.0 Å for Cl and 1.3 Å for Ni", "hse06_gap_eV": 4.23, "r2scan_rvv10_gap_without_spin_orbit_coupling_eV": 2.34, "spin_orbit_coupling_included": false, "bare_ionisation_energy_eV": 8.13, "bare_electron_affinity_eV": 3.89}, "film": {"formula": "Ni3Sn4", "space_group": "C2/m", "lattice_lengths_A": [12.135, 4.041, 5.201], "face": "(20-1)", "cells_in_the_ending": 1, "outer_planes_before_relaxing": "Sn, Ni at 0.3 Å, Ni at 0.7 Å, Ni at 1.2 Å", "on_the_relaxed_bare_face": "each element's outermost atom lies at a depth of 0.0 Å for Sn and 0.5 Å for Ni", "note": "The lattice lengths are the unstrained crystal's, and the bare levels the strained film's.", "bare_work_function_eV": 4.44}, "fit": "3 cells of Ni₃Sn₄(20-1) on 8 of NiCl₂(0001), with [1-32] along [1-540], in 82.3 Å² and 159 atoms; the film is strained by +0.2% and −1.5% in the plane and +0.6% along its normal", "values": {"electron_barrier_eV": 1.19, "hole_barrier_eV": 3.04, "work_of_separation_J_per_m2": 0.33, "shortest_distance_across_A": 3.16, "interface_dipole_eV": -0.65}, "standard_errors": {}, "definitions": {"electron_barrier_eV": "The substrate's conduction edge less the Fermi level.", "hole_barrier_eV": "The Fermi level less the substrate's valence edge.", "work_of_separation_J_per_m2": "The energy to part the interface into two relaxed slabs, with the film still strained.", "shortest_distance_across_A": "The shortest distance between an atom of the substrate and one of the film.", "interface_dipole_eV": "How far joining raises the film's levels against the substrate's, from where a common vacuum level puts them."}, "search": ["the learned potential PET-MAD, with D3's dispersion, relaxed 32 placings of 3 pairs of endings, and has a work of separation of 0.31 J/m² for this one", "NiCl₂ ends, before relaxing and in one cell of its face, in Cl, Ni at 1.3 Å, Cl at 2.6 Å", "Ni₃Sn₄ ends, before relaxing and in one cell of its face, in Sn, Ni at 0.3 Å, Ni at 0.7 Å, Ni at 1.2 Å", "the potential has no spin, and was given Mg in place of Ni", "in the search, magnetic NiCl₂ kept its bulk's structure throughout"], "other_endings": ["in the same DFT with Ni₃Sn₄ ending in Sn₂, Sn at 1.6 Å, Ni at 1.9 Å, Ni at 2.4 Å, which ranks 0.09 J/m² behind: electron barrier 1.20 eV, hole barrier 3.03 eV, dipole −0.37 eV and work of separation 0.25 J/m², with a bare work function of 4.72 eV for Ni₃Sn₄ and Sn–Cl nearest across (its joined cell's furthest atom, of Sn, moved 0.20 Å)", "in the same DFT with Ni₃Sn₄ ending in Sn, Sn at 1.3 Å, Ni at 1.7 Å, Ni at 2.1 Å (the cut goes through a plane of Sn₂, and leaves it partly filled, with Sn), which ranks 0.12 J/m² behind: electron barrier 1.19 eV, hole barrier 3.04 eV, dipole −0.68 eV and work of separation 0.23 J/m², with a bare work function of 4.41 eV for Ni₃Sn₄ and Sn–Cl nearest across (its joined cell's furthest atom, of Sn, moved 0.80 Å)"], "bonding": "shortest distance across 3.16 Å (Sn–Cl, the film's atom first); contacts within 1.17 times their covalent radii and 0.7 Å of both atoms' shortest: none", "magnetism": ["bulk NiCl₂ is antiferromagnetic, with 1.6 µB on Ni, which came lowest from 4 collinear starts in VASP's r²SCAN before it was relaxed, by 2 meV for each magnetic atom; longer and non-collinear orders weren't tried, and the real crystal's may differ", "in our DFT code's spheres, which differ from VASP's, its magnetic atoms nearest the interface have 1.6 µB on Ni, against 1.6 µB on Ni at the bare face; inside the slab they have 1.6 µB on Ni", "NiCl₂'s cells are counted as magnetic ones, and its slab's moments needn't cancel", "with spins started as in the bulk, the joined cell has −0.8 µB, and its parts 0.0"], "moments_of_the_structures_atoms_bohr_magnetons": [-0.17, -1.59, -0.17, 0.17, 1.59, 0.17, -0.17, -1.59, -0.17, 0.16, 1.55, 0.16, -0.17, -1.59, -0.17, 0.17, 1.59, 0.17, -0.17, -1.59, -0.17, 0.16, 1.56, 0.16, -0.17, -1.59, -0.17, 0.17, 1.59, 0.17, -0.17, -1.59, -0.17, 0.16, 1.55, 0.15, -0.17, -1.59, -0.17, 0.17, 1.59, 0.17, -0.17, -1.59, -0.17, 0.16, 1.56, 0.15, -0.17, -1.59, -0.17, 0.17, 1.59, 0.17, -0.17, -1.59, -0.17, 0.16, 1.57, 0.16, -0.17, -1.59, -0.17, 0.17, 1.59, 0.17, -0.17, -1.59, -0.17, 0.16, 1.55, 0.15, -0.17, -1.59, -0.17, 0.17, 1.59, 0.17, -0.17, -1.59, -0.17, 0.16, 1.55, 0.16, -0.17, -1.59, -0.17, 0.17, 1.59, 0.17, -0.17, -1.59, -0.17, 0.16, 1.56, 0.16, 0.0, -0.0, 0.0, -0.0, -0.0, 0.0, 0.0, 0.0, 0.0, 0.0, -0.0, -0.0, 0.0, -0.0, -0.0, -0.0, -0.0, -0.01, -0.01, -0.03, -0.01, 0.0, -0.0, 0.0, -0.0, -0.0, 0.0, 0.0, -0.0, 0.0, 0.0, -0.0, -0.0, 0.01, 0.0, -0.0, -0.0, -0.0, -0.01, -0.01, -0.02, -0.01, 0.0, 0.0, 0.0, -0.0, -0.0, 0.0, 0.0, -0.0, 0.0, 0.0, -0.0, -0.0, 0.01, -0.0, -0.0, -0.0, -0.0, -0.01, -0.01, -0.02, -0.01], "structure": {"cell_A": [[-1.723, 8.953, 0.0], [-8.615, -2.984, 0.0], [0.0, 0.0, 48.0]], "symbols": "Cl Ni Cl Cl Ni Cl Cl Ni Cl Cl Ni Cl Cl Ni Cl Cl Ni Cl Cl Ni Cl Cl Ni Cl Cl Ni Cl Cl Ni Cl Cl Ni Cl Cl Ni Cl Cl Ni Cl Cl Ni Cl Cl Ni Cl Cl Ni Cl Cl Ni Cl Cl Ni Cl Cl Ni Cl Cl Ni Cl Cl Ni Cl Cl Ni Cl Cl Ni Cl Cl Ni Cl Cl Ni Cl Cl Ni Cl Cl Ni Cl Cl Ni Cl Cl Ni Cl Cl Ni Cl Cl Ni Cl Cl Ni Cl Sn Sn Sn Ni Ni Ni Sn Sn Sn Sn Ni Ni Ni Sn Sn Sn Sn Ni Ni Ni Sn Sn Sn Sn Ni Ni Ni Sn Sn Sn Sn Ni Ni Ni Sn Sn Sn Sn Ni Ni Ni Sn Sn Sn Sn Ni Ni Ni Sn Sn Sn Sn Ni Ni Ni Sn Sn Sn Sn Ni Ni Ni Sn", "substrate_atoms": 96, "positions_from_the_learned_potential_A": [[-6.89, 1.99, 6.64], [-6.89, -0.0, 7.96], [-5.17, 0.99, 9.28], [-6.89, 0.0, 12.34], [-5.17, 0.99, 13.66], [-6.89, 1.99, 14.98], [-5.17, 0.99, 18.04], [-6.89, 1.99, 19.36], [-5.17, 2.98, 20.67], [-6.89, 1.99, 23.73], [-6.89, -0.0, 25.05], [-5.17, 0.99, 26.37], [-8.61, 4.97, 6.64], [-8.61, 2.98, 7.96], [-6.89, 3.98, 9.28], [-8.61, 2.98, 12.34], [-6.89, 3.98, 13.66], [-8.61, 4.97, 14.98], [-6.89, 3.98, 18.04], [-8.61, 4.97, 19.36], [-6.89, 5.97, 20.67], [-8.61, 4.97, 23.73], [-8.61, 2.98, 25.05], [-6.89, 3.98, 26.37], [-3.45, 1.99, 6.64], [-3.45, 0.0, 7.96], [-1.72, 0.99, 9.28], [-3.45, 0.0, 12.34], [-1.72, 0.99, 13.66], [-3.45, 1.99, 14.98], [-1.72, 0.99, 18.04], [-3.45, 1.99, 19.36], [-1.72, 2.98, 20.67], [-3.45, 1.99, 23.73], [-3.45, -0.0, 25.05], [-1.72, 0.99, 26.37], [-5.17, 4.97, 6.64], [-5.17, 2.98, 7.96], [-3.45, 3.98, 9.28], [-5.17, 2.98, 12.34], [-3.45, 3.98, 13.66], [-5.17, 4.97, 14.98], [-3.45, 3.98, 18.04], [-5.17, 4.97, 19.36], [-3.45, 5.97, 20.67], [-5.17, 4.97, 23.73], [-5.17, 2.98, 25.05], [-3.45, 3.98, 26.37], [-5.17, -0.99, 6.64], [-6.89, 5.97, 7.96], [-5.17, 6.96, 9.28], [-6.89, 5.97, 12.34], [-5.17, 6.96, 13.66], [-5.17, -0.99, 14.98], [-5.17, 6.96, 18.04], [-5.17, -0.99, 19.36], [-3.45, -0.0, 20.67], [-5.17, -0.99, 23.73], [-6.89, 5.97, 25.05], [-5.17, 6.96, 26.37], [-8.61, -0.99, 6.64], [-0.0, 0.0, 7.96], [-6.89, -1.99, 9.28], [-8.61, -2.98, 12.34], [-6.89, -1.99, 13.66], [-8.61, -0.99, 14.98], [-6.89, -1.99, 18.04], [-8.61, -0.99, 19.36], [-6.89, -0.0, 20.67], [-8.61, -0.99, 23.73], [0.0, 0.0, 25.05], [-6.89, -1.99, 26.37], [-1.72, 4.97, 6.64], [-1.72, 2.98, 7.96], [-8.61, 0.99, 9.28], [-1.72, 2.98, 12.34], [-8.61, 0.99, 13.66], [-1.72, 4.97, 14.98], [-8.61, 0.99, 18.04], [-1.72, 4.97, 19.36], [-8.61, 2.98, 20.67], [-1.72, 4.97, 23.73], [-1.72, 2.98, 25.05], [-8.61, 0.99, 26.37], [-3.45, 7.96, 6.64], [-3.45, 5.97, 7.96], [-1.72, 6.96, 9.28], [-3.45, 5.97, 12.34], [-1.72, 6.96, 13.66], [-3.45, 7.96, 14.98], [-1.72, 6.96, 18.04], [-3.45, 7.96, 19.36], [-1.72, 8.95, 20.67], [-3.45, 7.96, 23.73], [-3.45, 5.97, 25.05], [-1.72, 6.96, 26.37], [-0.98, 2.27, 41.36], [-6.67, 0.37, 41.16], [-7.37, 3.15, 39.8], [-8.69, 0.86, 39.38], [-1.47, 1.43, 39.02], [-6.25, 1.11, 38.52], [-7.61, -1.24, 38.38], [-8.24, 1.64, 36.91], [-1.9, 0.68, 36.66], [-7.7, -1.4, 35.35], [-7.33, 3.2, 35.01], [-8.69, 0.85, 34.59], [-1.45, 1.46, 34.19], [-6.25, 1.11, 33.74], [-1.73, 8.94, 32.51], [-9.15, 0.06, 32.31], [-6.34, 0.97, 30.61], [-7.71, -1.43, 30.68], [-3.86, 1.29, 30.12], [-8.71, 0.8, 29.96], [-1.37, 1.6, 29.5], [-7.87, 6.25, 41.36], [-4.95, 7.34, 41.16], [-3.92, 1.16, 39.8], [-5.24, -1.13, 39.38], [-8.36, 5.41, 39.02], [-2.8, -0.88, 38.52], [-5.88, 5.72, 38.38], [-4.79, -0.35, 36.91], [-8.79, 4.66, 36.66], [-5.98, 5.56, 35.35], [-3.88, 1.21, 35.01], [-5.25, -1.14, 34.59], [-8.34, 5.44, 34.19], [-2.8, -0.88, 33.73], [-6.89, 3.97, 32.51], [-5.71, -1.94, 32.31], [-4.61, 7.93, 30.57], [-5.99, 5.54, 30.66], [-2.12, 8.24, 30.12], [-5.28, -1.17, 29.98], [-8.26, 5.6, 29.48], [-4.43, 4.26, 41.36], [-1.5, 5.35, 41.16], [-2.2, 8.13, 39.8], [-3.52, 5.83, 39.38], [-4.91, 3.42, 39.02], [-9.69, 3.1, 38.52], [-2.44, 3.73, 38.38], [-3.07, 6.62, 36.91], [-5.34, 2.67, 36.66], [-2.53, 3.57, 35.35], [-2.16, 8.17, 35.01], [-3.53, 5.83, 34.59], [-4.9, 3.45, 34.19], [-9.69, 3.1, 33.73], [-3.45, 1.98, 32.51], [-3.99, 5.03, 32.31], [-1.16, 5.93, 30.57], [-2.54, 3.55, 30.68], [-7.29, 3.28, 30.12], [-3.54, 5.79, 29.98], [-4.8, 3.6, 29.48]], "relaxed_positions_A": [[-6.89, 1.99, 6.64], [-6.89, 0.0, 7.96], [-5.17, 0.99, 9.28], [-6.89, 0.0, 12.34], [-5.17, 0.99, 13.66], [-6.89, 1.99, 14.98], [-5.17, 0.99, 18.04], [-6.89, 1.99, 19.36], [-5.17, 2.98, 20.67], [-6.9, 1.99, 23.75], [-6.89, 0.01, 25.07], [-5.17, 1.0, 26.4], [-8.61, 4.97, 6.64], [-8.61, 2.98, 7.96], [-6.89, 3.98, 9.28], [-8.61, 2.98, 12.34], [-6.89, 3.98, 13.66], [-8.61, 4.97, 14.98], [-6.89, 3.98, 18.04], [-8.61, 4.97, 19.36], [-6.89, 5.97, 20.67], [-8.61, 4.97, 23.75], [-8.62, 2.98, 25.07], [-6.89, 3.98, 26.4], [-3.45, 1.99, 6.64], [-3.45, 0.0, 7.96], [-1.72, 0.99, 9.28], [-3.45, 0.0, 12.34], [-1.72, 0.99, 13.66], [-3.45, 1.99, 14.98], [-1.72, 0.99, 18.04], [-3.45, 1.99, 19.36], [-1.72, 2.98, 20.67], [-3.44, 1.99, 23.75], [-3.46, -0.01, 25.06], [-1.72, 1.0, 26.39], [-5.17, 4.97, 6.64], [-5.17, 2.98, 7.96], [-3.45, 3.98, 9.28], [-5.17, 2.98, 12.34], [-3.45, 3.98, 13.66], [-5.17, 4.97, 14.98], [-3.45, 3.98, 18.04], [-5.17, 4.97, 19.36], [-3.45, 5.97, 20.67], [-5.17, 4.97, 23.75], [-5.17, 2.98, 25.05], [-3.45, 3.98, 26.39], [-5.17, -0.99, 6.64], [-6.89, 5.97, 7.96], [-5.17, 6.96, 9.28], [-6.89, 5.97, 12.34], [-5.17, 6.96, 13.66], [-5.17, -0.99, 14.98], [-5.17, 6.96, 18.04], [-5.17, -0.99, 19.36], [-3.45, 0.0, 20.67], [-5.18, -1.0, 23.75], [-6.89, 5.97, 25.06], [-5.17, 6.96, 26.41], [-8.61, -0.99, 6.64], [0.0, 0.0, 7.96], [-6.89, -1.99, 9.28], [-8.61, -2.98, 12.34], [-6.89, -1.99, 13.66], [-8.61, -0.99, 14.98], [-6.89, -1.99, 18.04], [-8.61, -0.99, 19.36], [-6.89, 0.0, 20.67], [-8.61, -1.0, 23.75], [0.01, -0.01, 25.05], [-6.89, -1.99, 26.4], [-1.72, 4.97, 6.64], [-1.72, 2.98, 7.96], [-8.61, 0.99, 9.28], [-1.72, 2.98, 12.34], [-8.61, 0.99, 13.66], [-1.72, 4.97, 14.98], [-8.61, 0.99, 18.04], [-1.72, 4.97, 19.36], [-8.61, 2.98, 20.67], [-1.72, 4.98, 23.75], [-1.71, 2.99, 25.05], [-8.62, 0.99, 26.42], [-3.45, 7.96, 6.64], [-3.45, 5.97, 7.96], [-1.72, 6.96, 9.28], [-3.45, 5.97, 12.34], [-1.72, 6.96, 13.66], [-3.45, 7.96, 14.98], [-1.72, 6.96, 18.04], [-3.45, 7.96, 19.36], [-1.72, 8.95, 20.67], [-3.45, 7.96, 23.75], [-3.45, 5.98, 25.06], [-1.72, 6.96, 26.4], [-0.98, 2.28, 41.36], [-6.67, 0.38, 41.16], [-7.36, 3.16, 39.8], [-8.69, 0.86, 39.38], [-1.46, 1.44, 39.02], [-6.24, 1.11, 38.52], [-7.6, -1.24, 38.38], [-8.23, 1.65, 36.92], [-1.89, 0.69, 36.66], [-7.7, -1.4, 35.35], [-7.33, 3.21, 35.01], [-8.69, 0.86, 34.59], [-1.44, 1.48, 34.22], [-6.24, 1.12, 33.7], [-1.72, 8.96, 32.52], [-9.15, 0.07, 32.3], [-6.34, 0.96, 30.48], [-7.73, -1.45, 30.67], [-3.85, 1.3, 30.16], [-8.73, 0.79, 29.92], [-1.37, 1.59, 29.48], [-7.87, 6.26, 41.36], [-4.95, 7.34, 41.16], [-3.92, 1.17, 39.8], [-5.24, -1.13, 39.38], [-8.36, 5.42, 39.02], [-2.8, -0.88, 38.52], [-5.88, 5.73, 38.38], [-4.79, -0.34, 36.92], [-8.79, 4.67, 36.66], [-5.98, 5.56, 35.35], [-3.88, 1.22, 35.01], [-5.25, -1.13, 34.59], [-8.33, 5.45, 34.22], [-2.8, -0.87, 33.7], [-6.88, 3.99, 32.52], [-5.7, -1.93, 32.3], [-4.61, 7.92, 30.45], [-6.0, 5.52, 30.66], [-2.12, 8.25, 30.16], [-5.28, -1.19, 29.96], [-8.27, 5.58, 29.47], [-4.43, 4.27, 41.36], [-1.5, 5.35, 41.16], [-2.2, 8.13, 39.8], [-3.52, 5.84, 39.38], [-4.91, 3.43, 39.02], [-9.69, 3.1, 38.52], [-2.43, 3.74, 38.38], [-3.06, 6.62, 36.92], [-5.34, 2.68, 36.66], [-2.53, 3.57, 35.35], [-2.16, 8.18, 35.01], [-3.52, 5.83, 34.59], [-4.89, 3.46, 34.22], [-9.69, 3.11, 33.7], [-3.44, 2.0, 32.52], [-3.98, 5.04, 32.3], [-1.16, 5.92, 30.47], [-2.55, 3.53, 30.67], [-7.29, 3.28, 30.15], [-3.56, 5.77, 29.96], [-4.81, 3.59, 29.47]], "largest_force_eV_per_A": 0.054}, "run_times": ["structure search with the learned potential PET-MAD and D3 (159 atoms): 122 s on 16 vCPUs (Intel Xeon).", "r²SCAN+rVV10 potentials and edges of a bulk crystal in our DFT code (6 atoms): 8 s on 16 vCPUs (AMD EPYC).", "HSE06 band edges of a bulk crystal in our DFT code (6 atoms): 24 s on 16 vCPUs (Intel Xeon).", "r²SCAN+rVV10 relaxation of a slab in our DFT code, 7 runs (63 to 159 atoms): 71 to 2,632 s each on 16 vCPUs (AMD EPYC, Intel Xeon).", "r²SCAN+rVV10 single point of a slab in our DFT code, 3 runs (159 atoms): 959 to 1,285 s each on 60 vCPUs (AMD EPYC, Intel Xeon).", "r²SCAN+rVV10 single point of a slab in our DFT code, 4 runs (63 to 96 atoms): 102 to 152 s each on 16 vCPUs (Intel Xeon)."]}